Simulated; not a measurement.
{"formula": "YTiF7", "space_group": "P2_1/c", "property": "elastic stiffness", "method": {"name": "r²SCAN, from the stresses under strains of about 1% with the atoms relaxed, at 0 K", "program": "dft", "known_error": "In our tests of r²SCAN on semiconductors and insulators without moments, the bulk modulus was typically 6% from the measured one (167 crystals), and the shear modulus 4%, mostly too high (57)."}, "notes": ["The constants are the independent ones, in Voigt's notation, with x along a and y in the plane of a and b.", "The first three moduli are a polycrystal's, as Hill's means of Reuss's and Voigt's bounds, and they give the sound speeds and the Debye temperature. The hydrostatic bulk modulus is a single crystal's, in the limit of zero pressure. The minimum conductivity is Cahill's estimate of what vibrations alone would carry in the same solid fully disordered, at high temperature, and isn't the crystal's.", "An elastically stable crystal can still have unstable vibrations.", "The remaining notes are on the crystal's structure and ground state.", "The gap of a halide in r²SCAN is typically 25 to 35% too narrow, by our tests."], "structure": {"cell": {"a": 8.75, "b": 5.441, "c": 11.759, "beta": 117.89}, "sites": [["Y", "4e", 0.1874, 0.2405, 0.2648], ["Ti", "4e", 0.2744, 0.7436, 0.0437], ["F", "4e", 0.0335, 0.5961, 0.7282], ["F", "4e", 0.0346, 0.7386, 0.9486], ["F", "4e", 0.2576, 0.5466, 0.1696], ["F", "4e", 0.2702, 0.0179, 0.1374], ["F", "4e", 0.2807, 0.0441, 0.4568], ["F", "4e", 0.2902, 0.5553, 0.4218], ["F", "4e", 0.4847, 0.2291, 0.3622]], "relaxed_in": "r²SCAN", "starting_structure": "a guess, made by putting other elements into another crystal's structure, and relaxing or resizing it with learned potentials"}, "values": {"bulk_modulus_GPa": 56.9, "shear_modulus_GPa": 38.0, "young_modulus_GPa": 93.2, "poisson_ratio": 0.23, "elastically_stable": true, "elastic_constants_GPa": {"C11": 111, "C12": 30.0, "C13": 45.8, "C22": 76.7, "C23": 39.6, "C33": 108, "C44": 63.6, "C55": 49.8, "C66": 43.1, "C15": 19.2, "C25": -19.2, "C35": 0.7, "C46": -21.4}, "density_g_per_cm3": 3.62, "hydrostatic_bulk_modulus_GPa": 55.4, "bulk_modulus_bounds_GPa": [55.4, 58.5], "shear_modulus_bounds_GPa": [32.6, 43.3], "universal_anisotropy_index": 1.7, "bulk_over_shear_modulus": 1.5, "young_moduli_along_x_y_z_GPa": [76.3, 49.6, 78.5], "linear_compressibilities_along_x_y_z_per_TPa": [4.47, 9.88, 3.71], "longitudinal_sound_speed_km_per_s": 5.45, "transverse_sound_speed_km_per_s": 3.24, "mean_sound_speed_km_per_s": 3.59, "debye_temperature_K": 446, "minimum_lattice_thermal_conductivity_W_per_m_K": 1.2}, "ground_state": {"method": "r²SCAN", "program": "dft", "energy_above_hull_meV_per_atom": 0, "magnetic_order": "none"}, "run_times": {"this_property": ["r²SCAN relaxation in a fixed cell for the elastic constants, 9 runs (36 atoms, 36 k-points): from 13 s (1 step) to 35 s (5 steps) on 16 vCPUs (AMD EPYC), summing to 3.7 min."]}}